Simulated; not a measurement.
{"property": "nucleation of a metal on a surface: a small cluster, flat against heaped", "metal": "Mo", "atoms": 3, "substrate": "α-cristobalite SiO₂(101) with 4.9 Si–CH₃ per nm²", "series": ["Mo clusters on α-cristobalite SiO₂(101) with 4.9 Si–CH₃ per nm², by the number of atoms", "Clusters of 3 atoms on α-cristobalite SiO₂(101) with 4.9 Si–CH₃ per nm², by the metal", "Clusters of 3 Mo atoms, by the substrate"], "slab": "The slab was cut from the bulk crystal, with two sheets of tetrahedra. Its lowest layers are held at the bulk's places, and their cut bonds are capped with H. Its top was annealed with the learned potential PET-MAD-S 1.6, and r²SCAN+rVV10 then chose among several forms. Its cell has 128 atoms.", "method": "Plane-wave PAW DFT, with a dipole correction, a 2×2 k-mesh and 0.03 eV of Gaussian smearing, from which the energies are extrapolated to none. r²SCAN+rVV10 (cutoff 570 eV) chose the structures. PBEsol (510 eV) and rev-vdW-DF2 (510 eV) relaxed those again wherever they give a value, with no wider search. All are on r²SCAN+rVV10's lattice. In the DFT code each final energy had a search for lower electronic states with collinear spins, which doesn't try every magnetic order. There is no spin–orbit, zero-point or thermal term, and no vibrations were calculated. The free atom is in each method's lowest state, which needn't be the real atom's.", "search": "The learned potentials PET-MAD-S v1.6.0 and PET-OMat-S v1.0.0 (with D3) and a third one relaxed 370 random, grown and altered starts, and any that split or came within 4.3 Å of its periodic image was dropped. r²SCAN+rVV10 at 450 eV on a 1×1 k-mesh shifted off Γ began to relax 17 of their low structures, and went on with 9, of which 5 had the full settings. A potential also chose some of the relaxations' steps, but every structure here ends on DFT's own forces (at most 0.06 eV/Å, or 0.08 in the other relaxed methods).", "definitions": "A cluster is heaped if an atom sits on top of others, or stands over 1.2 Å above one and clearly further from the slab, so an upright one counts. Any other is called flat, and can be tilted, puckered or even three-dimensional. Either may be a saddle. One under which a bond of the slab has parted counts apart, as reacted. Reactions, alloying and defects weren't searched for. But for their difference, the energies are of the lower of flat and heaped, and a positive binding is a gain.", "known_errors": "This method missed our own marks against measurements. In r²SCAN+rVV10, dimers' binding on metals had a median error of 47% (0.09 eV; always guessing the measured median gives 34%), too strong in 6 of 14, with the right sign in 10 of 11 changes over 0.1 eV. Lone atoms' binding, nearly all on metals, had a median error of 26% (0.53 eV; always guessing the measured median gives 15%), too strong in 21 of 26, with the right sign in 48 of 62 changes over 0.1 eV. Whether the flat cluster of six is the lower gave the observed wetting in 50 of 59 pairs, and wrongly said 'wets' in 9 and 'does not wet' in 0, while guessing that metals alone are wetted gets 50. No nitride, silica or passivated face was among these. A search of twice the effort from another seed, on 25 random pairs of this sort, ended over 0.1 eV lower for 8 of 129 structures and as much higher for 1 (by at most 1.2 eV, or 11% of that one's binding against free atoms). It found 6 forms that the first hadn't, and missed 3. With a denser mesh (and a metal one layer thicker) or a wider sheet, the binding per atom of 12 clusters of four against free atoms moved by at most 0.09 eV (2%). Heaped less flat moved by at most 0.11 eV (10% of its mean size), but for one case whose new search missed the lowest heap, by 2.0 eV.", "doubts": ["Some of these results are doubtful; see the notes after them."], "energies_eV": {"heaped less flat, for the whole cluster (positive if flat is lower)": {"r²SCAN+rVV10": -0.28, "PBEsol": -0.16, "rev-vdW-DF2": -0.2}, "binding per atom, against lone adatoms": {"r²SCAN+rVV10": 1.47, "PBEsol": 2.62, "rev-vdW-DF2": 2.35}, "binding of the last atom, against a lone adatom": {"r²SCAN+rVV10": 1.81, "PBEsol": 3.17, "rev-vdW-DF2": 2.68}, "energy per atom over the bulk metal": {"r²SCAN+rVV10": 4.28, "PBEsol": 4.38, "rev-vdW-DF2": 4.18}, "binding per atom, against free atoms": {"r²SCAN+rVV10": 1.71, "PBEsol": 2.74, "rev-vdW-DF2": 2.58}}, "agreement_on_the_sign": {"heaped less flat, for the whole cluster (positive if flat is lower)": "all 3 methods agree", "binding per atom, against lone adatoms": "all 3 methods agree"}, "reacted_over_the_lowest_intact_in_r²SCAN+rVV10_eV": -0.98, "structures_in_r²SCAN+rVV10": {"surface_cell_ang": [[12.86, 0.0], [-2.05, 12.69]], "flat": {"shape": "planar", "raised_atoms": 0, "distances_between_neighbours_ang": [2.14, 2.18, 2.44], "each_atom's_nearest_in_the_slab_ang": ["H 3.15, H 3.31, H 3.56, H 3.60, H 3.61", "H 2.24, H 2.32, C 2.60", "H 2.16, H 2.40, C 2.69"], "heights_over_the_clean_slab's_highest_atom_but_H_ang": [2.0, 1.72, 1.82], "largest_move_of_a_slab_atom_but_H_ang": 0.1, "bader_charge_e": 0.15, "atoms'_Hirshfeld_moments_muB": [-0.8, 1.2, 1.5], "moment_of_the_cell_muB": 2.0, "highest_filled_and_lowest_empty_level_on_the_mesh_from_the_vacuum_eV": [-3.55, -2.49], "binding_within_the_cluster_lifted_off_and_frozen_eV": 4.11, "binding_of_that_frozen_cluster_to_the_slab_eV": 0.74, "distance_to_its_periodic_image_ang": 10.7, "atoms_from_its_middle_ang": ["Mo -0.71 -0.95 0.15", "Mo 1.31 -0.28 -0.13", "Mo -0.61 1.22 -0.03"], "nearest_slab_atoms_ang": ["H -1.79 1.49 -1.82", "H 1.77 0.00 -2.31", "H 2.29 -1.64 -1.72", "H -0.35 2.63 -1.95", "C 2.56 -0.78 -2.36", "C -1.33 2.36 -2.35", "H 3.51 -0.34 -2.04", "H 1.79 2.22 -1.67", "H -3.05 -2.59 -1.16", "H -2.02 3.20 -2.25"]}, "heaped": {"shape": "planar", "raised_atoms": 1, "distances_between_neighbours_ang": [2.15, 2.2, 2.43], "each_atom's_nearest_in_the_slab_ang": ["O 2.59, H 2.76, H 2.87", "H 2.34, O 2.52", "H 3.14, H 3.50, H 3.52"], "heights_over_the_clean_slab's_highest_atom_but_H_ang": [0.65, 0.02, 2.05], "largest_move_of_a_slab_atom_but_H_ang": 0.35, "bader_charge_e": 0.22, "atoms'_Hirshfeld_moments_muB": [1.2, 1.4, -0.9], "moment_of_the_cell_muB": 2.0, "highest_filled_and_lowest_empty_level_on_the_mesh_from_the_vacuum_eV": [-3.19, -2.03], "binding_within_the_cluster_lifted_off_and_frozen_eV": 4.1, "binding_of_that_frozen_cluster_to_the_slab_eV": 1.03, "distance_to_its_periodic_image_ang": 10.7, "atoms_from_its_middle_ang": ["Mo 1.19 -0.58 -0.25", "Mo -1.01 0.24 -0.89", "Mo -0.18 0.34 1.14"], "nearest_slab_atoms_ang": ["H -3.17 -0.55 -0.48", "O -2.37 1.47 -2.62", "O 1.33 -1.65 -2.60", "H 1.68 2.11 -0.67", "H -0.54 -2.87 -0.20", "O -1.31 -1.71 -3.07", "C -4.04 -0.07 -0.96", "H 4.22 0.08 -1.25", "O 0.01 1.65 -3.65", "Si -3.76 0.58 -2.66", "Si -0.02 -2.61 -2.62", "C -0.24 -3.51 -1.04"]}, "reacted": {"shape": "planar", "distances_between_neighbours_ang": [2.08, 2.36, 2.63], "each_atom's_nearest_in_the_slab_ang": ["H 2.09", "H 2.50, O 2.51", "H 1.76, C 2.18, O 2.41"], "heights_over_the_clean_slab's_highest_atom_but_H_ang": [1.96, 0.1, 0.63], "slab_bonds_parted": {"C–H": 1}, "largest_move_of_a_slab_atom_but_H_ang": 0.4, "bader_charge_e": 1.08, "atoms'_Hirshfeld_moments_muB": [1.3, -1.4, -1.6], "moment_of_the_cell_muB": -2.0, "highest_filled_and_lowest_empty_level_on_the_mesh_from_the_vacuum_eV": [-3.83, -2.66], "distance_to_its_periodic_image_ang": 10.6, "atoms_from_its_middle_ang": ["Mo 0.17 -0.51 1.07", "Mo 1.08 -0.30 -0.80", "Mo -1.25 0.82 -0.27"], "nearest_slab_atoms_ang": ["H -1.30 0.90 1.49", "C -3.07 -0.24 -0.84", "O -1.68 1.21 -2.61", "H 2.32 1.86 -0.63", "O 1.95 -1.88 -2.54", "H -3.88 0.25 -0.28", "H -3.07 -1.30 -0.59", "Si -3.03 0.21 -2.59", "H 0.22 -3.27 -0.26", "C 2.28 2.55 -1.49", "O 3.13 0.35 -3.16", "Si 0.72 -2.99 -2.65", "O 0.76 1.30 -3.65", "Si 2.25 1.73 -3.15", "O -0.59 -2.14 -3.06"]}}, "lone_adatom": {"binding_against_the_free_atom_eV": {"r²SCAN+rVV10": 0.24, "PBEsol": 0.12, "rev-vdW-DF2": 0.23}, "in_r²SCAN+rVV10": {"each_atom's_nearest_in_the_slab_ang": ["H 2.89, H 2.95, O 3.03, H 3.07, H 3.27"], "heights_over_the_clean_slab's_highest_atom_but_H_ang": [1.1], "largest_move_of_a_slab_atom_but_H_ang": 0.1, "bader_charge_e": 0.09, "atoms'_Hirshfeld_moments_muB": [5.6], "moment_of_the_cell_muB": 6.0, "highest_filled_and_lowest_empty_level_on_the_mesh_from_the_vacuum_eV": [-4.26, -1.3]}}, "free_atom's_unpaired_electrons": {"r²SCAN+rVV10": 6.0, "PBEsol": 6.0, "rev-vdW-DF2": 6.0, "HSE06+D3(BJ)": 6.0}, "bulk_metal_cohesive_energy_eV": {"r²SCAN+rVV10": 5.99, "PBEsol": 7.12, "rev-vdW-DF2": 6.76}, "clean_slab_in_r²SCAN+rVV10": {"band_edges_from_the_vacuum_on_a_2x2_mesh_through_Gamma_eV": [-7.33, -0.64]}, "other_runs": "Those of the lone adatom, the clean slab and the other references are in this pair's record of two atoms, and each smaller cluster's in its own.", "notes_on_the_results": {"doubts": ["With 1, 2 and 3 Mo a reacted structure lies lower in r²SCAN+rVV10, so the intact ones that the energies use are only metastable."]}, "run_times": ["relaxations with a learned potential, and not DFT, 4 runs (131 atoms): 1 to 29 s each on one shared H100.", "search for a cluster's structures on the learned potential PET-MAD-S v1.6.0 (131 atoms): 1,172 s on 8 vCPUs (AMD EPYC).", "search for a cluster's structures on the learned potential PET-OMat-S v1.0.0 (131 atoms): 734 s on 8 vCPUs (AMD EPYC).", "r²SCAN+rVV10 points of a first look at a cluster, in the DFT code, 11 runs (131 atoms): 253 to 1,025 s each on 8 vCPUs (AMD EPYC, AMD EPYC 9755, Intel Xeon).", "r²SCAN+rVV10 points of a first look at a cluster (first steps chosen on PET-OMat-S v1.0.0, corrected to them), in the DFT code, 2 runs (131 atoms): 404 to 537 s each on 8 vCPUs (Intel Xeon).", "r²SCAN+rVV10 points of a first look at a cluster (first steps chosen on PET-MAD-S v1.6.0, corrected to them), in the DFT code, 4 runs (131 atoms): 451 to 732 s each on 8 vCPUs (AMD EPYC 9755, Intel Xeon).", "r²SCAN+rVV10 points that relax a cluster (first steps chosen on PET-MAD-S v1.6.0, corrected to them), in the DFT code, 3 runs (131 atoms): 218 to 1,198 s each on 8 vCPUs (AMD EPYC, Intel Xeon).", "r²SCAN+rVV10 points that relax a cluster, in the DFT code, 6 runs (131 atoms): 772 to 1,176 s each on 8 vCPUs (AMD EPYC 9755, Intel Xeon).", "r²SCAN+rVV10 points that relax a cluster, with the search for lower states, in the DFT code, 3 runs (131 atoms): 900 to 3,340 s each on 16 vCPUs (AMD EPYC, Intel Xeon 6975P-C, Intel Xeon Platinum 8488C).", "r²SCAN+rVV10 points that relax a cluster, with the search for lower states (first steps chosen on PET-MAD-S v1.6.0, corrected to them), in the DFT code, 3 runs (131 atoms): 1,046 to 1,872 s each on 16 vCPUs (AMD EPYC, AMD EPYC 9755).", "PBEsol points that relax a cluster, with the search for lower states, in the DFT code (131 atoms): 612 s on 16 vCPUs (Intel Xeon 6975P-C).", "rev-vdW-DF2 points that relax a cluster, with the search for lower states, in the DFT code (131 atoms): 421 s on 16 vCPUs (Intel Xeon 6975P-C).", "r²SCAN+rVV10 single points of a cluster lifted off its slab, with the search for lower states, in the DFT code, 2 runs (3 atoms): 198 to 257 s each on 8 vCPUs (AMD EPYC).", "PBEsol points that relax a cluster, with the search for lower states (first steps chosen on PET-MAD-S v1.6.0, corrected to them), in the DFT code (131 atoms): 232 s on 16 vCPUs (AMD EPYC).", "rev-vdW-DF2 points that relax a cluster, with the search for lower states (first steps chosen on PET-MAD-S v1.6.0, corrected to them), in the DFT code (131 atoms): 746 s on 16 vCPUs (Intel Xeon 6975P-C)."]}